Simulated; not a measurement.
{"material": "Fm-3m Rh₂P(110) on Pnma CaZrO₃(100)", "family": "metals on semiconductors and insulators", "design": {"substrate": "CaZrO3", "film": "Rh2P", "fit": 1}, "method": "One abrupt interface between two stoichiometric slabs in vacuum, at 0 K, with the film strained to the substrate. Indices are on the axes of each space group's standard setting. Each crystal was relaxed beforehand in r²SCAN+rVV10 in VASP. The learned potential PET-MAD ranked its faces and endings, and with D3 chose the arrangement, and but for magnetic metals and some other magnets set the film's thinning and inner displacements and each slab's far face, which DFT holds as they are. r²SCAN+rVV10 in our DFT code (PAW, 480 eV, dipole correction) relaxed up to 6 Å on each side of the interface, and the same atoms of each slab alone, for up to three pairs of endings. The values are those of the pair with the highest work of separation less the cost of its two cuts, which is the potential's less what the bare slabs gain in DFT. Band edges are those of the unstrained bulk crystals in HSE06, plus any spin–orbit shift from r²SCAN in VASP, lined up by the atoms' potentials in each slab's middle, and followed to the interface along any field there.", "check_against_measurements": {"summary": "The barriers were compared with published measurements on 249 pairs, whatever face was measured and with a pair's two barriers related by its measured gap, and were 0.45 eV off for electrons and 0.53 for holes (root mean square), with the largest misses on wide gaps. Their differences between two substrates under one metal beat predicting none, though for electrons only narrowly without the gaps of over 5 eV, but those between two metals on one substrate didn't: they were 0.44 eV off against 0.38, though 70% of those measured at 0.2 eV or more had the right sign. The works were compared with those of 62 pairs, mostly from liquid drops on ceramics or glass and then raised by 28% (the median by which the solid metals' calculated surface energies exceed their liquids' measured surface tensions), and were 0.76 J/m² too high on average, most of all on nitrides, SiC and diamond, and their differences were worse than predicting none (1.04 against 0.54 J/m²). The dipole is unchecked. Where two metals' barriers were calculated to differ by 0.65 eV or more, the measured difference was typically a third of that, so a ranking of metals is the calculation's, and may not hold in real contacts. The 25 electron barriers that were calculated at 0.6 eV or less, with 1.5 eV or more for holes, were 0.5 eV too low on average. About a fifth of the library was added after this comparison: most of its magnets, ordered alloys and semimetals, every crystal of over 24 atoms, and those with Pr, Nd or a noble gas. Eleven electron barriers with those metals, seven of them Cr's, were then 0.77 eV off, or 0.43 without Cr on BN, which was 2.2 eV too low. Three more were stopped unfinished.", "properties": {"electron barrier": {"bar": "missed, with an error in a change of substrate of 0.63 eV, against a bar of 0.40 and 1.31 for predicting no change", "least_change_taken_as_resolved": "0.65 eV"}, "hole barrier": {"bar": "missed, with an error in a change of substrate of 0.80 eV, against a bar of 0.40 and 1.71 for predicting no change", "least_change_taken_as_resolved": "0.8 eV"}}, "failed": {"a barrier's change between two metals on one substrate": "an error of 0.44 eV, against a bar of 0.40 and 0.38 for predicting no change", "work of separation": "an error in a change of 1.04 J/m², against a bar of 0.45 and 0.54 for predicting no change"}}, "known_limit": "Against measurements of liquid metals on crystals with a gap, this method's works of separation did worse than predicting no change. They are those of ideal, clean faces, and can be many times the measured ones, above all on diamond, SiC and nitrides.", "warnings": ["Nothing tests how far the two crystals would react in time, or whether this interface could be grown. Other faces, endings or oxygen contents can give very different values."], "substrate": {"formula": "CaZrO3", "space_group": "Pnma", "lattice_lengths_A": [5.766, 7.999, 5.572], "face": "(100)", "cells_in_the_ending": 1, "outer_planes_before_relaxing": "O₂, CaO at 0.9 Å, Zr₂O at 1.2 Å, Ca at 1.5 Å", "on_the_relaxed_bare_face": "each element's outermost atom lies at a depth of 0.0 Å for O, 0.7 Å for Ca and 0.9 Å for Zr", "hse06_gap_eV": 5.63, "r2scan_rvv10_gap_without_spin_orbit_coupling_eV": 4.57, "spin_orbit_coupling_included": true, "bare_ionisation_energy_eV": 7.5, "bare_electron_affinity_eV": 1.87}, "film": {"formula": "Rh2P", "space_group": "Fm-3m", "lattice_lengths_A": [5.498, 5.498, 5.498], "face": "(110)", "cells_in_the_ending": 1, "outer_planes_before_relaxing": "Rh₂P, Rh₂P at 1.9 Å", "on_the_relaxed_bare_face": "each element's outermost atom lies at a depth of 0.0 Å for Rh and 0.0 Å for P", "note": "The lattice lengths are the unstrained crystal's, and the bare levels the strained film's.", "bare_work_function_eV": 4.88}, "fit": "2 cells of Rh₂P(110) on 1 of CaZrO₃(100), with [001] along [001], in 44.6 Å² and 106 atoms; the film is strained by +2.9% and +1.4% in the plane and −2.2% along its normal", "values": {"electron_barrier_eV": 2.36, "hole_barrier_eV": 3.27, "work_of_separation_J_per_m2": 1.37, "shortest_distance_across_A": 2.04, "interface_dipole_eV": 0.65}, "standard_errors": {}, "definitions": {"electron_barrier_eV": "The substrate's conduction edge less the Fermi level.", "hole_barrier_eV": "The Fermi level less the substrate's valence edge.", "work_of_separation_J_per_m2": "The energy to part the interface into two relaxed slabs, with the film still strained.", "shortest_distance_across_A": "The shortest distance between an atom of the substrate and one of the film.", "interface_dipole_eV": "How far joining raises the film's levels against the substrate's, from where a common vacuum level puts them."}, "search": ["the learned potential PET-MAD, with D3's dispersion, relaxed 32 placings, and has a work of separation of 1.53 J/m² for this one", "CaZrO₃ ends, before relaxing and in one cell of its face, in O₂, CaO at 0.9 Å, Zr₂O at 1.2 Å, Ca at 1.5 Å", "Rh₂P ends, before relaxing and in one cell of its face, in Rh₂P, Rh₂P at 1.9 Å"], "other_endings": [], "bonding": "shortest distance across 2.04 Å (Rh–O, the film's atom first); contacts within 1.17 times their covalent radii and 0.7 Å of both atoms' shortest: Rh–O 4.5 per nm² at 2.04 Å, P–Ca 2.2 per nm² at 3.02 Å, Rh–Zr 4.5 per nm² at 3.06 Å", "structure": {"cell_A": [[5.572, 0.0, 0.0], [0.0, 7.999, 0.0], [0.0, 0.0, 44.8]], "symbols": "O O Ca O Zr Zr O Ca O O O O Ca O Zr Zr O Ca O O O O Ca O Zr Zr O Ca O O O O Ca O Zr Zr O Ca O O O O Ca O Zr Zr O Ca O O O O Ca O Zr Zr O Ca O O O O Ca O Zr Zr O Ca O O Rh Rh P Rh Rh P Rh Rh P Rh Rh P Rh Rh P Rh Rh P Rh Rh P Rh Rh P Rh Rh P Rh Rh P Rh Rh P Rh Rh P", "substrate_atoms": 70, "positions_from_the_learned_potential_A": [[3.7, 3.87, 7.21], [3.7, 0.14, 7.22], [2.91, 6.0, 7.89], [0.54, 2.0, 7.71], [5.4, 0.1, 8.13], [5.4, 3.9, 8.13], [5.25, 6.0, 8.17], [2.72, 2.01, 8.17], [1.7, 4.42, 9.19], [1.7, 7.57, 9.2], [4.57, 3.58, 9.89], [4.57, 0.41, 9.89], [0.1, 6.0, 10.62], [2.19, 2.0, 10.66], [2.75, 0.0, 10.91], [2.75, 4.0, 10.91], [3.39, 6.0, 11.11], [5.5, 2.0, 11.3], [1.12, 4.47, 12.1], [1.12, 7.53, 12.1], [3.88, 3.55, 12.67], [3.88, 0.45, 12.67], [2.71, 6.0, 13.52], [0.6, 2.0, 13.58], [0.0, 0.0, 13.82], [0.0, 4.0, 13.82], [4.97, 6.0, 14.06], [2.86, 2.0, 14.12], [1.69, 4.45, 14.97], [1.69, 7.54, 14.97], [4.48, 3.55, 15.55], [4.48, 0.45, 15.55], [0.08, 6.0, 16.4], [2.19, 2.0, 16.46], [2.79, 0.0, 16.7], [2.79, 4.0, 16.7], [3.38, 6.0, 16.94], [5.5, 2.0, 17.0], [1.1, 4.45, 17.85], [1.1, 7.54, 17.85], [3.88, 3.55, 18.43], [3.88, 0.45, 18.43], [2.71, 6.0, 19.28], [0.6, 2.0, 19.35], [0.0, 0.0, 19.58], [0.0, 4.0, 19.58], [4.97, 6.0, 19.82], [2.86, 2.0, 19.89], [1.69, 4.45, 20.74], [1.69, 7.54, 20.74], [4.46, 3.53, 21.29], [4.46, 0.47, 21.29], [0.06, 5.99, 22.18], [2.19, 2.0, 22.25], [2.8, 0.0, 22.46], [2.8, 4.0, 22.47], [3.37, 6.0, 22.7], [5.48, 2.0, 22.78], [1.06, 4.39, 23.57], [1.06, 7.6, 23.56], [3.92, 3.56, 24.17], [3.92, 0.44, 24.17], [2.81, 6.0, 25.07], [0.44, 2.0, 25.1], [0.07, 7.95, 25.33], [0.07, 4.04, 25.34], [5.05, 6.0, 25.37], [2.71, 2.0, 25.46], [1.92, 4.18, 26.12], [1.92, 7.82, 26.13], [2.17, 6.0, 37.59], [5.0, 2.0, 37.59], [0.8, 4.0, 37.57], [4.96, 4.0, 35.73], [2.21, 4.0, 35.73], [3.59, 2.0, 35.78], [2.19, 2.0, 33.86], [4.98, 6.0, 33.86], [0.8, 4.0, 33.85], [4.96, 4.0, 31.97], [2.19, 4.0, 31.96], [3.58, 2.0, 31.98], [2.17, 2.0, 30.1], [5.0, 2.0, 30.11], [0.78, 3.99, 30.03], [4.8, 3.99, 28.24], [2.1, 3.99, 28.14], [3.56, 2.0, 28.29], [2.17, 2.0, 37.59], [5.0, 6.0, 37.59], [0.8, 8.0, 37.57], [4.96, 8.0, 35.73], [2.21, 8.0, 35.73], [3.59, 6.0, 35.78], [2.19, 6.0, 33.86], [4.98, 2.0, 33.86], [0.8, 0.0, 33.85], [4.97, 8.0, 31.97], [2.19, 8.0, 31.96], [3.59, 6.0, 31.99], [2.17, 6.0, 30.11], [5.01, 6.0, 30.11], [0.78, 0.0, 30.03], [4.81, 0.01, 28.24], [2.1, 0.0, 28.14], [3.56, 6.0, 28.32]], "relaxed_positions_A": [[3.7, 3.87, 7.21], [3.7, 0.14, 7.22], [2.91, 6.0, 7.89], [0.54, 2.0, 7.71], [5.4, 0.1, 8.13], [5.4, 3.9, 8.13], [5.25, 6.0, 8.17], [2.72, 2.01, 8.17], [1.7, 4.42, 9.19], [1.7, 7.57, 9.2], [4.57, 3.58, 9.89], [4.57, 0.41, 9.89], [0.1, 6.0, 10.62], [2.19, 2.0, 10.66], [2.75, 0.0, 10.91], [2.75, 4.0, 10.91], [3.39, 6.0, 11.11], [5.5, 2.0, 11.3], [1.12, 4.47, 12.1], [1.12, 7.53, 12.1], [3.88, 3.55, 12.67], [3.88, 0.45, 12.67], [2.71, 6.0, 13.52], [0.6, 2.0, 13.58], [0.0, 0.0, 13.82], [0.0, 4.0, 13.82], [4.97, 6.0, 14.06], [2.86, 2.0, 14.12], [1.69, 4.45, 14.97], [1.69, 7.54, 14.97], [4.48, 3.55, 15.55], [4.48, 0.45, 15.55], [0.08, 6.0, 16.4], [2.19, 2.0, 16.46], [2.79, 0.0, 16.7], [2.79, 4.0, 16.7], [3.38, 6.0, 16.94], [5.5, 2.0, 17.0], [1.1, 4.45, 17.85], [1.1, 7.54, 17.85], [3.88, 3.55, 18.43], [3.88, 0.45, 18.43], [2.71, 6.0, 19.28], [0.6, 2.0, 19.35], [0.0, 0.0, 19.58], [0.0, 4.0, 19.58], [4.97, 6.0, 19.82], [2.86, 2.0, 19.89], [1.69, 4.45, 20.74], [1.69, 7.54, 20.74], [4.46, 3.53, 21.31], [4.46, 0.47, 21.31], [0.06, 6.0, 22.17], [2.17, 2.0, 22.28], [2.79, 0.0, 22.46], [2.79, 4.0, 22.46], [3.36, 6.0, 22.69], [5.46, 2.0, 22.79], [1.05, 4.41, 23.58], [1.05, 7.58, 23.58], [3.89, 3.56, 24.18], [3.89, 0.44, 24.18], [2.77, 6.0, 25.04], [0.4, 2.0, 25.14], [0.05, 7.94, 25.33], [0.05, 4.05, 25.33], [5.0, 6.0, 25.43], [2.68, 2.0, 25.46], [1.9, 4.18, 26.14], [1.9, 7.81, 26.14], [2.31, 6.0, 37.64], [5.13, 2.0, 37.64], [0.93, 4.0, 37.63], [5.09, 4.0, 35.78], [2.34, 4.0, 35.78], [3.72, 2.0, 35.84], [2.32, 2.0, 33.92], [5.12, 6.0, 33.92], [0.93, 4.0, 33.91], [5.1, 4.0, 32.02], [2.32, 3.99, 32.01], [3.72, 2.0, 32.02], [2.36, 2.0, 30.11], [5.18, 2.0, 30.15], [0.93, 3.99, 30.08], [4.91, 3.99, 28.3], [2.19, 4.02, 28.16], [3.71, 2.0, 28.3], [2.31, 2.0, 37.64], [5.13, 6.0, 37.64], [0.93, 8.0, 37.63], [5.09, 8.0, 35.78], [2.34, 8.0, 35.78], [3.72, 6.0, 35.84], [2.32, 6.0, 33.92], [5.12, 2.0, 33.92], [0.93, 0.0, 33.91], [5.1, 8.0, 32.02], [2.32, 8.0, 32.01], [3.73, 6.0, 32.03], [2.35, 6.0, 30.15], [5.18, 6.0, 30.15], [0.94, 0.0, 30.08], [4.91, 0.01, 28.3], [2.19, -0.02, 28.16], [3.69, 6.0, 28.34]], "largest_force_eV_per_A": 0.069}, "run_times": ["structure search with the learned potential PET-MAD and D3 (106 atoms): 228 s on 16 vCPUs (AMD EPYC).", "r²SCAN+rVV10 potentials and edges of a bulk crystal in our DFT code (20 atoms): 6 s on 16 vCPUs (AMD EPYC).", "HSE06 band edges of a bulk crystal in our DFT code (20 atoms): 22 s on 60 vCPUs (AMD EPYC).", "r²SCAN+rVV10 relaxation of a slab in our DFT code, 3 runs (36 to 106 atoms): 44 to 409 s each on 16 vCPUs (AMD EPYC).", "r²SCAN+rVV10 single point of a slab in our DFT code, 3 runs (36 to 106 atoms): 35 to 230 s each on 16 vCPUs (AMD EPYC)."]}